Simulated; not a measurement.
{"film": "amorphous In–Ga–Zn oxide (In:Ga:Zn = 2:1:2)", "defect": "two H in an oxygen vacancy", "series": "Pairs of H in oxygen vacancies in amorphous In–Ga–Zn oxide (In:Ga:Zn = 2:1:2), from site to site", "method": "Plane-wave PAW DFT in our DFT code, at the one k-point (¼, ¼, ¼) and at the film's own fixed lattice. r²SCAN found the structures, with the middle of a smooth cutoff at 330 eV in the searches and then at 540 eV. HSE06, DD-PBE0 and HISS are single points at those structures, at 510 eV. DD-PBE0 has 1/ε∞ = 0.265 of exact exchange, by the film's calculated ε∞, and HISS is a double range-separated hybrid. An even number of electrons was relaxed without spin, and then tested for a lower magnetic state in r²SCAN, but in the hybrids only at saddles with a narrow gap. \"HSE06, relaxed\" is no single point, but has each structure converged again in HSE06. At each charge DFT relaxed starting structures about the site, and for a full shell that stayed there a learned potential proposed more. The lowest form at the site was taken, which needn't be the lowest in the cell. Where hops were searched, it then settled, step by step, into any lower minimum that it reaches with its electrons kept, either over less than 0.2 eV or, if that minimum is no hop away, by a way no higher than its lowest hop. Values are for the settled form unless they say otherwise. At charge 0 only forms with both H on metals were searched, and others may lie lower. At +2, which was searched less widely, the pair is H₂, or one H on metal with a hydroxyl near it. A hop moves an O or H by over 1.5 Å to another site, or changes what an H is bonded to. It keeps any trapped electrons at every minimum and saddle on its way, and in r²SCAN has a barrier back of at least 0.15 eV. Its barrier is r²SCAN's highest saddle over the start, with no zero-point energy or correction for images. Where it has several, those within 0.1 eV of that one were tested too, and some lower ones, as where its prefactor is large. Its rate adds the waiting time over any of them that lengthens the wait by a quarter or more in some method. An untested one may still be the slowest. A rate is along that one way, and counts no time in any minimum but the start. A hop's end may fall further. A single hop may be undone, so these aren't the activation energies of diffusion. Climbing-image nudged elastic bands (NEBs) ran towards the likeliest neighbouring minima. A saddle was sought at each hump, and any that converged was relaxed down both sides, until saddles, or NEBs with no hump, joined the two ends, or a few rounds had run. The lowest hops found are given, with each sort of end in turn. Rates are from harmonic transition-state theory with quantum modes and no thermal expansion, times Skodje and Truhlar's tunnelling factor for a parabolic barrier. A prefactor is one saddle's rate divided by exp(−barrier/kT), so it includes the zero-point energy, which the barrier leaves out. Every method's rate has r²SCAN's prefactor, in which any other mode within 15 cm⁻¹ of zero counts as 15. The modes are the whole cell's, at the lower cutoff. Structures and charges are r²SCAN's. In, Ga and Zn count as bonded to O within 2.65, 2.35 and 2.5 Å, and to H within 2.45, 2.2 and 2.25. A bond to O is broken or made if it passes that by 0.15 Å on both sides. Coordinates are in Å from the O, the vacant site, the H or the middle of two H.", "film's_making": "The film is modelled by 7 cubic, periodic and stoichiometric cells of 161 atoms, with no surface and no hydrogen of their own. A learned potential cooled each from a melt, at 10 K/ps from 1,900 to 700 K, at no pressure. 1 more of this film's cells was dropped for beginning to crystallise. r²SCAN relaxed the cells to zero pressure, though a cube keeps a shear stress of about 1 GPa, and aged them: it put a vacancy (neutral, and +2) or a proton at each O, or a hydride beside each metal atom, relaxed, undid that and relaxed again, and kept any form that was over 0.04 eV lower with no O–O or metal–metal bond. A wider search can still find lower ones. A sputtered or ALD film isn't made so, and its structure may differ.", "known_errors": "At 34 sites r²SCAN's search was repeated with twice the effort and another seed. Of their 50 lowest barriers, 37 stayed within 0.05 eV. The rest moved by a median of 24%, and three several-fold, mostly as the defect began in another form. At the full cutoff and with opposite finite differences, 12 hops' r²SCAN prefactors moved by 0.08 of a decade (root mean square; 20%), but the harmonic approximation itself wasn't tested. Converged again in cells eight times as large, in r²SCAN at the lower cutoff, 61 barriers moved by 0.10 eV (root mean square; 12% of their mean), and most where the defect rearranges the film widely. Nine more had saddles whose filled level lay over r²SCAN's conduction edge or within 0.3 eV of it, and at least four of those ionised. Even with their electrons kept at the defect, the nine fell by 25% on average (17% in HSE06 at those structures), and two by over 75%. At the same structures, 31 r²SCAN barriers differed in VASP by 0.05 eV (root mean square; 6%). Against the RPA at the same structures, 36 barriers of defects with H were on average 12% lower in r²SCAN, and 7 to 8% in HSE06 and DD-PBE0, while HISS's scattered by 12%. For 24 of bare vacancies, the root mean square difference was 5% in HSE06 and DD-PBE0, 10% in r²SCAN and 14% in HISS.", "lab_check": "We found no measured barrier or rate that is known to be this defect's, so these values are unchecked. Models of films' anneals and transistors' drift that were built on like calculations have missed their tests against measurements.", "cell": {"atoms": "In28 Ga14 Zn28 O91", "side_Å": 12.82, "film's_density_g/cm³": 6.03}, "site": "cell 6, site 87 (In3Zn), an O that was chosen at random, apart from its cell's others", "charges": [{"charge": "0", "start": {"vacant_O_site_in_the_perfect_film": {"its_metals_(and_how_many_O_each_has)": "Zn at 2.01 Å (4 O), In at 2.08 Å (5 O), In at 2.19 Å (6 O), In at 2.24 Å (6 O)", "Bader_charge_e": -1.29, "electron's_potential_energy_over_the_mean_at_O_eV": -0.4}, "hydrogen_is": "two H on metals", "hydrogen": [{"nearest_O_Å": 2.714, "its_metals": "Zn at 1.64 Å (3 O), In at 2.10 Å (4 O), In at 2.28 Å (5 O)", "other_H_Å": 2.308, "Bader_charge_e": -0.49}, {"nearest_O_Å": 2.508, "its_metals": "In at 1.89 Å (4 O), In at 1.96 Å (5 O)", "other_H_Å": 2.308, "Bader_charge_e": -0.46}]}, "search": "31 relaxations at neighbouring places, 23 NEBs and 26 saddles", "ionising": "It can give electrons to the conduction band, as it becomes one H on metal and a hydroxyl. In r²SCAN the lowest such way found has its top 1.30 eV over the start. That is only an upper bound, and has no rate, since the band lies well over its true edge at this k-point.", "hops": [{"hop": "H moves among the metals", "saddles_on_the_way": 3, "H_moves_Å": [4.04, 2.13], "film's_change": {"furthest_move": "O by 1.18 Å", "move_over_0.5_Å": "3 O and 1 In", "bonds_broken": "1 In–O, 1 Ga–O and 1 Zn–O", "bonds_made": "1 In–O"}, "saddle": {"its_unstable_mode_moves_most": "H", "hydrogen": [{"nearest_O_Å": 2.399, "its_metals": "Zn at 1.76 Å (3 O), Zn at 1.81 Å (3 O)", "other_H_Å": 2.52, "Bader_charge_e": -0.43}, {"nearest_O_Å": 2.661, "its_metals": "In at 1.83 Å (4 O), Zn at 1.94 Å (3 O), In at 2.18 Å (5 O)", "other_H_Å": 2.52, "Bader_charge_e": -0.46}], "atoms_within_3.5_Å_of_the_moving_H_xyz": "H 0.00 0.00 0.00; Zn 1.71 -0.07 -0.41; Zn -1.66 0.65 -0.31; O 0.07 -2.30 -0.66; H -1.59 -0.47 -1.90; Ga 0.44 2.33 1.09; O 1.99 1.59 0.56; O -0.86 2.45 -0.27; O -0.16 1.37 2.55; O 1.74 0.27 -2.37; O -2.74 0.15 1.30; In -0.14 -0.69 -2.99; Ga -1.68 0.40 2.74", "imaginary_wavenumber_cm⁻¹": 50}, "end": {"hydrogen_is": "two H on metals", "hydrogen": [{"nearest_O_Å": 2.624, "its_metals": "Zn at 1.62 Å (3 O), In at 1.92 Å (5 O)", "other_H_Å": 4.053, "Bader_charge_e": -0.41}, {"nearest_O_Å": 2.547, "its_metals": "Zn at 1.72 Å (3 O), In at 1.99 Å (5 O), In at 2.18 Å (5 O)", "other_H_Å": 4.053, "Bader_charge_e": -0.47}]}, "end_over_the_start_eV": {"r²SCAN": -0.03, "HSE06": -0.12, "DD-PBE0": -0.14, "HISS": -0.33, "HSE06, relaxed": -0.13}, "barrier_eV": {"r²SCAN": 0.92, "HSE06": 0.82, "DD-PBE0": 0.82, "HISS": 0.76, "HSE06, relaxed": 0.81}, "barrier's_range_across_methods": {"eV": 0.17, "percent_of_their_mean": 20}, "zero-point_change_eV": 0.01, "rates": {"100 °C": {"prefactor_THz": 11.0, "log10_of_the_rate_per_second": {"r²SCAN": 0.6, "HSE06": 1.9, "DD-PBE0": 2.0, "HISS": 2.8, "HSE06, relaxed": 2.1}, "range_in_decades": 2.2, "H's_rate_over_D's": 1.2}, "250 °C": {"prefactor_THz": 13.0, "log10_of_the_rate_per_second": {"r²SCAN": 4.2, "HSE06": 5.2, "DD-PBE0": 5.2, "HISS": 5.8, "HSE06, relaxed": 5.3}, "range_in_decades": 1.6, "H's_rate_over_D's": 1.1}, "400 °C": {"prefactor_THz": 13.0, "log10_of_the_rate_per_second": {"r²SCAN": 6.2, "HSE06": 7.0, "DD-PBE0": 7.0, "HISS": 7.5, "HSE06, relaxed": 7.0}, "range_in_decades": 1.2, "H's_rate_over_D's": 1.1}}}, {"hop": "from two H on metals to H₂", "saddles_on_the_way": 1, "H_moves_Å": [2.41, 2.98], "film's_change": {"furthest_move": "O by 0.55 Å", "move_over_0.5_Å": "1 O", "bonds_broken": "1 In–O"}, "saddle": {"its_unstable_mode_moves_most": "H", "hydrogen": [{"nearest_O_Å": 2.423, "its_metals": "Zn at 1.60 Å (3 O)", "other_H_Å": 1.189, "Bader_charge_e": -0.33}, {"nearest_O_Å": 2.544, "its_metals": "In at 1.89 Å (4 O), Zn at 2.19 Å (3 O)", "other_H_Å": 1.189, "Bader_charge_e": -0.2}], "atoms_within_3.5_Å_of_the_moving_H_xyz": "H 0.00 0.00 0.00; H 0.19 0.44 1.09; In 0.93 -0.27 -1.63; Zn -0.92 1.58 1.20; In -0.28 -2.16 1.20; O 1.74 -1.42 1.20; In -2.51 -0.30 -0.71; O -2.27 -1.56 0.92; O 0.70 1.78 -2.42; Zn 2.95 0.09 0.91; O -2.64 1.62 0.24; O 2.91 0.72 -0.98; O 0.29 3.11 1.16; O -0.68 -1.34 3.14", "imaginary_wavenumber_cm⁻¹": 942}, "end": {"hydrogen_is": "H₂", "hydrogen": [{"nearest_O_Å": 2.191, "its_metals": "Zn at 2.24 Å (3 O)", "other_H_Å": 0.751, "Bader_charge_e": 0.04}, {"nearest_O_Å": 2.31, "its_metals": "Zn at 2.03 Å (3 O)", "other_H_Å": 0.751, "Bader_charge_e": -0.09}], "trapped_electrons": {"of_the_highest_filled_level": "In with 4 O has 26% (and gains 0.83 e), In with 5 O has 6% (and gains 0.19 e)", "closest_of_those_metals": "In–In at 3.35 Å, against 3.74 in the perfect film"}}, "end_over_the_start_eV": {"r²SCAN": 0.55, "HSE06": 0.55, "DD-PBE0": 0.57, "HISS": 0.71, "HSE06, relaxed": 0.55}, "barrier_eV": {"r²SCAN": 1.27, "HSE06": 1.31, "DD-PBE0": 1.34, "HISS": 1.43, "HSE06, relaxed": 1.31}, "barrier's_range_across_methods": {"eV": 0.16, "percent_of_their_mean": 12}, "zero-point_change_eV": -0.05, "rates": {"100 °C": {"prefactor_THz": 110.0, "log10_of_the_rate_per_second": {"HSE06": -3.7, "DD-PBE0": -4.0, "HISS": -5.3, "HSE06, relaxed": -3.7}, "range_in_decades": 1.6, "H's_rate_over_D's": 2.4}, "250 °C": {"prefactor_THz": 64.0, "log10_of_the_rate_per_second": {"HSE06": 1.2, "DD-PBE0": 0.9, "HISS": 0.0, "HSE06, relaxed": 1.2}, "range_in_decades": 1.2, "H's_rate_over_D's": 1.8}, "400 °C": {"prefactor_THz": 52.0, "log10_of_the_rate_per_second": {"HSE06": 3.9, "DD-PBE0": 3.7, "HISS": 3.0, "HSE06, relaxed": 3.9}, "range_in_decades": 0.9, "H's_rate_over_D's": 1.6}}, "notes": ["At the saddle, in r²SCAN, the highest filled level lies over the conduction edge or within 0.3 eV of it, so in a larger cell the band may take its electrons."]}, {"hop": "from two H on metals to one H on metal and a hydroxyl", "saddles_on_the_way": 1, "H_moves_Å": [0.17, 2.85], "film's_change": {"furthest_move": "In by 1.08 Å", "move_over_0.5_Å": "1 In, 1 Zn and 1 O", "bonds_broken": "2 In–O", "bonds_made": "1 In–O"}, "saddle": {"its_unstable_mode_moves_most": "H", "hydrogen": [{"nearest_O_Å": 2.765, "its_metals": "Zn at 1.60 Å (3 O), In at 2.08 Å (4 O), In at 2.42 Å (5 O)", "other_H_Å": 2.768, "Bader_charge_e": -0.49}, {"nearest_O_Å": 1.446, "next_O_Å": 2.51, "between_those_O_Å": 3.04, "nearest_O's_metals": "Ga at 1.95 Å (5 O), Zn at 2.17 Å (5 O), In at 2.25 Å (6 O)", "its_metals": "In at 1.83 Å (4 O), Zn at 2.23 Å (4 O)", "other_H_Å": 2.768, "Bader_charge_e": -0.06}], "atoms_within_3.5_Å_of_the_moving_H_xyz": "H 0.00 0.00 0.00; O 0.03 0.13 -1.44; In 1.23 0.92 1.00; Zn -0.86 -2.06 -0.02; O -2.37 -0.82 0.16; Zn 1.75 -1.19 -1.36; H -0.28 1.53 2.29; In -2.21 0.19 -1.66; O 2.69 -0.66 0.33; O 0.79 2.76 -0.19; In -2.47 0.90 1.46; O 0.52 -2.77 -1.16; O -2.29 2.09 -0.39; O -0.62 -2.65 1.90; Ga 0.35 0.64 -3.29; In -0.26 -1.00 3.33", "imaginary_wavenumber_cm⁻¹": 1287}, "end": {"hydrogen_is": "one H on metal and a hydroxyl", "hydrogen": [{"nearest_O_Å": 2.64, "its_metals": "Zn at 1.63 Å (3 O), In at 2.11 Å (5 O), In at 2.20 Å (3 O)", "other_H_Å": 3.016, "Bader_charge_e": -0.47}, {"nearest_O_Å": 1.009, "next_O_Å": 1.54, "between_those_O_Å": 2.54, "nearest_O's_metals": "Ga at 1.99 Å (5 O), Zn at 2.11 Å (5 O), In at 2.42 Å (6 O)", "other_H_Å": 3.016, "Bader_charge_e": 0.62}], "trapped_electrons": {"of_the_highest_filled_level": "In with 4 O has 18% (and gains 0.56 e), In with 3 O has 15% (and gains 0.57 e)", "closest_of_those_metals": "In–In at 2.86 Å, against 3.63 in the perfect film"}}, "end_over_the_start_eV": {"r²SCAN": -0.35, "HSE06": -0.53, "DD-PBE0": -0.51, "HISS": -0.45}, "barrier_eV": {"r²SCAN": 1.5, "HSE06": 1.58, "DD-PBE0": 1.62, "HISS": 1.84, "HSE06, relaxed": 1.58}, "barrier's_range_across_methods": {"eV": 0.34, "percent_of_their_mean": 21}, "zero-point_change_eV": -0.1, "rates": {"100 °C": {"prefactor_THz": 5000.0, "log10_of_the_rate_per_second": {"HSE06": -5.7, "DD-PBE0": -6.2, "HISS": -9.1, "HSE06, relaxed": -5.6}, "range_in_decades": 3.5, "H's_rate_over_D's": 3.9}, "250 °C": {"prefactor_THz": 1600.0, "log10_of_the_rate_per_second": {"HSE06": -0.1, "DD-PBE0": -0.5, "HISS": -2.5, "HSE06, relaxed": 0.0}, "range_in_decades": 2.5, "H's_rate_over_D's": 2.1}, "400 °C": {"prefactor_THz": 1000.0, "log10_of_the_rate_per_second": {"HSE06": 3.2, "DD-PBE0": 2.9, "HISS": 1.3, "HSE06, relaxed": 3.2}, "range_in_decades": 1.9, "H's_rate_over_D's": 1.8}}, "notes": ["At the saddle, in r²SCAN, the highest filled level lies over the conduction edge or within 0.3 eV of it, so in a larger cell the band may take its electrons.", "At the end, in r²SCAN, the highest filled level lies over the conduction edge or within 0.3 eV of it, so in a larger cell the band may take its electrons.", "At the end, relaxing in HSE06 led to another structure, with a move of 1.3 Å, so that has no value.", "Its prefactor is unusually large, as the modes are much softer at the saddle. The harmonic rate may be too high."]}]}], "note_on_the_runs": "A run of rough relaxations has up to four, with the time of all and the steps of the longest.", "run_times": ["rough r²SCAN relaxations of a search, in our DFT code, 8 runs (162 atoms): 269 to 718 s each on 8 vCPUs (AMD EPYC).", "rough r²SCAN bands, with their saddles and descents, in our DFT code, 23 runs (162 atoms): 133 to 2,987 s each on 8 vCPUs (AMD EPYC).", "r²SCAN saddle search and single point, in our DFT code, 4 runs (162 atoms): 258 to 340 s each on 8 vCPUs (AMD EPYC).", "single points in HSE06, DD-PBE0, HISS, with the search for lower states, in our DFT code, 6 runs (162 atoms): 38 to 111 s each on one H200.", "HSE06 saddle search and single point, in our DFT code, 3 runs (162 atoms): 29 to 42 s each on one H200.", "r²SCAN relaxation and single point, in our DFT code, 3 runs (162 atoms): 235 to 356 s each on 8 vCPUs (AMD EPYC).", "HSE06 relaxation and single point, in our DFT code, 3 runs (162 atoms): 23 to 32 s each on one H200.", "the whole cell's rough r²SCAN force constants, by finite differences, in our DFT code, 4 runs (162 atoms): 169 to 186 s each on one H200."]}